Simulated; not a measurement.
{"property": "how strain changes a point defect's energies", "host": "zinc-blende GaAs", "formula": "GaAs", "defect": "Fe on a site of Ga", "symbol": "Fe_Ga", "method": "Plane-wave PAW DFT, in a supercell of 256 sites with one k-point away from Γ, Gaussian smearing of 0.01 eV and no symmetry, at 0 K and without vibrations, dispersion or spin–orbit coupling. Each charge starts from its own lowest site, structure and spin, which a search of many sites, rebonded shapes and random moves had found in r²SCAN and HSE06, without strain. HSE06 relaxed the atoms to 0.005 eV/Å without strain, and to 0.01 at each strain of the series. DD-r²SCAN and r²SCAN each moved the atoms again, without strain. Each method has its own lattice and elastic constants, and its cutoff's middle is 390 eV in HSE06, 570 eV in DD-r²SCAN and 570 eV in r²SCAN. DD-r²SCAN is a dielectric-dependent global hybrid on r²SCAN, whose 8.6% of exact exchange is the inverse of r²SCAN's optical permittivity. G₀W₀ gives only the slope of the host's gap, on r²SCAN's orbitals and lattice and among 6×6×6 k-points, and warned that its gap or screening isn't converged. Each relaxed cell was searched for lower electronic states, with an open shell's net spin held. A strained one starts from the unstrained structure and magnetic order, so another form may come lower under strain. Dipoles come from the stress less the perfect supercell's, averaged over the defect's own symmetry. Charged formation energies have Kumagai and Oba's correction, with r²SCAN's static permittivity and its slope in the strain. Their dipoles take the band edge's own slope, in place of the program's estimated offset.", "known_error": "Against measurements, and as a share of their mean size, HSE06 missed the volumes of 12 dopants in Si, Ge, GaAs and diamond by 20% on average, the pressure shifts of 16 levels in Si, Ge, GaAs and InP by 19%, and the traceless dipoles of 6 defects in Si and diamond by 26%, with every clear sign right. Most of those levels' shifts are largely the band's own. No other host was checked, and so no oxide or nitride.", "definitions": "Strain and stress are positive in tension. The conventional cell's a lies along x and its b in the plane of x and y, and tensors are listed as xx, yy, zz, yz, xz and xy. The elastic dipole is minus the formation energy's slope in the strain, with the atoms' chemical potentials fixed. The relaxation volume is that energy's slope in the pressure, where 1 Å³ is 6.24 meV/GPa. It's the crystal's change of volume at a fixed number of sites. An atom's listed neighbours are only its nearest, and may leave out bonds that are over about a tenth longer. A charged defect's values depend on where its electrons go, and have the Fermi level tied to the valence band's top unless they name the conduction band. Where a strain splits either edge, dipoles and slopes take its mean, while the series takes the highest valence state and the lowest conduction one. Under biaxial strain the crystal is a film on the named plane with a free face, and under uniaxial stress a bar along the named direction with free sides, both by linear elasticity. Planes or directions that are alike in HSE06 are listed apart where another method tells them apart. They may be alike only by chance. Otherwise that method's state has less symmetry, or a slight distortion was averaged away in HSE06, and then which of them is singled out is arbitrary.", "notes": ["At a biaxial strain of +1% in HSE06, the search took the charge -1 to another electronic state, 0.01 eV lower.", "At some strains the program doubted the state or energy of the charge -1 (changed_orbitals)."], "host_crystal": {"space_group": "F-43m", "a_b_c_Å": {"DD-r²SCAN": [5.658, 5.658, 5.658], "r²SCAN": [5.668, 5.668, 5.668]}, "volume_per_atom_Å3": {"DD-r²SCAN": 22.64, "r²SCAN": 22.76}, "bulk_modulus_GPa": {"DD-r²SCAN": 75, "r²SCAN": 72}, "band_gap_eV": {"DD-r²SCAN": 1.4, "r²SCAN": 0.96}, "gap_under_pressure_meV_per_GPa": {"DD-r²SCAN": 113.3, "r²SCAN": 110.7, "G₀W₀": 123.9}}, "states": [{"charge": 0, "net_spin_μB": 5, "elastic_dipole_eV": {"DD-r²SCAN": [-0.1, -0.1, -0.1, 0.0, 0.0, 0.0], "r²SCAN": [0.0, 0.0, 0.0]}, "relaxation_volume_Å3": {"DD-r²SCAN": -0.2, "r²SCAN": -0.8}}, {"charge": -1, "net_spin_μB": 4, "elastic_dipole_eV": {"DD-r²SCAN": [-0.3, -0.3, 0.7, 0.0, 0.0, 0.0], "r²SCAN": [-0.9, -0.9, 0.2, 0.0, 0.0, 0.0]}, "relaxation_volume_Å3": {"DD-r²SCAN": 0.0, "r²SCAN": -1.2}, "relaxation_volume_with_the_Fermi_level_at_the_conduction_band_Å3": {"DD-r²SCAN": -18.1, "r²SCAN": -18.9}}], "levels": [{"transition": "(0/-1)", "above_the_valence_band_eV": {"DD-r²SCAN": 0.57, "r²SCAN": 0.49}, "growth_of_its_distance_from_the_valence_band_meV_per_GPa": {"DD-r²SCAN": 1, "r²SCAN": -2}, "growth_of_its_distance_from_the_conduction_band_meV_per_GPa": {"DD-r²SCAN": 112, "r²SCAN": 113}}], "agreement_of_the_methods": "Each of the defect's volumes and slopes has 3 methods. Of the 7 that aren't close to zero, they differ on the sign of 4 (the volume of the charge -1, the biaxial slope for the charge -1 on (0 0 1), the uniaxial slope for the charge -1 on [1 1 0] and the shift of (0/-1) from the valence band), and their range is a median 124% of the largest size. They differ on the order of the charges' volumes.", "run_times": ["HSE06 relaxation and search for lower states of the perfect supercell, in the DFT code (256 atoms): 90 s on one H200.", "HSE06 relaxation and search for lower states, in the DFT code, 2 runs (256 atoms): 104 to 225 s each on one H100.", "HSE06 relaxations and searches for lower states under strain of the perfect supercell, in the DFT code, 3 runs (256 atoms): 169 to 311 s each on one H200.", "HSE06 relaxations and searches for lower states under strain, in the DFT code, 2 runs (256 atoms): 766 to 1,864 s each on one H100.", "DD-r²SCAN relaxation and search for lower states of the perfect supercell, in the DFT code (256 atoms): 180 s on one H100.", "DD-r²SCAN relaxation and search for lower states, in the DFT code, 2 runs (256 atoms): 181 to 399 s each on one H100.", "r²SCAN relaxation and search for lower states of the perfect supercell, in the DFT code (256 atoms): 332 s on 32 vCPUs (AMD EPYC).", "r²SCAN relaxation and search for lower states, in the DFT code, 2 runs (256 atoms): 1,142 to 3,182 s each on 32 vCPUs (AMD EPYC 9755)."]}